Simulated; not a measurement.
{"property": "how strain changes a point defect's energies", "host": "anatase TiO2", "formula": "TiO2", "defect": "N on a site of O paired with Y on a site of Ti", "symbol": "N_O–Y_Ti", "method": "Plane-wave PAW DFT, in a supercell of 162 sites with one k-point away from Γ, Gaussian smearing of 0.01 eV and no symmetry, at 0 K and without vibrations, dispersion or spin–orbit coupling. Each charge starts from its own lowest site, structure and spin, which a search of many sites, rebonded shapes and random moves had found in r²SCAN and HSE06, without strain and with an older build. HSE06 relaxed the atoms to 0.005 eV/Å without strain, and to 0.01 at each strain of the series. DD-r²SCAN and r²SCAN each moved the atoms again, without strain. Each method has its own lattice and elastic constants, and its cutoff's middle is 510 eV in HSE06, 570 eV in DD-r²SCAN and 570 eV in r²SCAN. DD-r²SCAN is a dielectric-dependent global hybrid on r²SCAN, whose 16.6% of exact exchange is the inverse of r²SCAN's optical permittivity. Each relaxed cell was searched for lower electronic states, with an open shell's net spin held. A strained one starts from the unstrained structure and magnetic order, so another form may come lower under strain. Dipoles come from the stress less the perfect supercell's, averaged over the defect's own symmetry. Charged formation energies have Kumagai and Oba's correction, with r²SCAN's static permittivity and its slope in the strain. Their dipoles take the band edge's own slope, in place of the program's estimated offset.", "known_error": "Against measurements, and as a share of their mean size, HSE06 missed the volumes of 12 dopants in Si, Ge, GaAs and diamond by 20% on average, the pressure shifts of 16 levels in Si, Ge, GaAs and InP by 19%, and the traceless dipoles of 6 defects in Si and diamond by 26%, with every clear sign right. Most of those levels' shifts are largely the band's own. No other host was checked, and so no oxide or nitride.", "definitions": "Strain and stress are positive in tension. The conventional cell's a lies along x and its b in the plane of x and y, and tensors are listed as xx, yy, zz, yz, xz and xy. The elastic dipole is minus the formation energy's slope in the strain, with the atoms' chemical potentials fixed. The relaxation volume is that energy's slope in the pressure, where 1 Å³ is 6.24 meV/GPa. It's the crystal's change of volume at a fixed number of sites. An atom's listed neighbours are only its nearest, and may leave out bonds that are over about a tenth longer. A charged defect's values depend on where its electrons go, and have the Fermi level tied to the valence band's top unless they name the conduction band. Where a strain splits either edge, dipoles and slopes take its mean, while the series takes the highest valence state and the lowest conduction one. Under biaxial strain the crystal is a film on the named plane with a free face, and under uniaxial stress a bar along the named direction with free sides, both by linear elasticity. Slopes are for the printed orientation under each equivalent plane or direction. The series takes at each sign the one that lowers the energy most, as if the defect could turn. Each charge is oriented and turned by itself, so the difference of two charges' printed slopes needn't be a level's. The values hold only for the printed form and its copies under the host's symmetry. Any form on an unlike site or along an unlike bond wasn't strained, though it can lie close in energy and have slopes of the other sign.", "notes": ["This host's static permittivity grows quickly under tension, and its inverse is extrapolated linearly, so charged states' values there are less sure.", "At the charge -2: In the search this pair lay above its separated parts at every Fermi level, so it isn't bound, and would last only while they can't move.", "By the search it can also take the charge +4 and +6, at which it wasn't strained.", "All the methods share a supercell and k-point that needn't have the host's symmetry. Where an unpaired electron has nearly equal orbitals to choose from, that can pick one or turn the dipole."], "host_crystal": {"space_group": "I4_1/amd", "a_b_c_Å": {"HSE06": [3.759, 3.759, 9.586], "DD-r²SCAN": [3.758, 3.758, 9.541], "r²SCAN": [3.777, 3.777, 9.581]}, "volume_per_atom_Å3": {"HSE06": 11.29, "DD-r²SCAN": 11.23, "r²SCAN": 11.39}, "bulk_modulus_GPa": {"HSE06": 201, "DD-r²SCAN": 204, "r²SCAN": 189}, "elastic_constants_in_HSE06_GPa": {"C11": 371, "C12": 164, "C13": 159, "C33": 227, "C44": 53, "C66": 67}, "band_gap_eV": {"HSE06": 3.71, "DD-r²SCAN": 4.0, "r²SCAN": 2.52}, "gap_under_pressure_meV_per_GPa": {"HSE06": -1.3, "DD-r²SCAN": -1.5, "r²SCAN": -3.4}, "dipole_to_add_per_unit_charge_for_the_conduction_band_in_HSE06_eV": [3.4, 3.4, -2.6, 0.0, 0.0, 0.0]}, "states": [{"charge": 1, "net_spin_μB": 1, "structure_in_HSE06": {"point_group_within_0.04_Å": "m", "in_words": "One N has 1 O at 1.33 Å and 1 Ti at 1.98 Å, and lies 0.66 Å from a site of O, which in the perfect crystal has 3 neighbours at a mean 1.94 Å. One Y has 5 O at 2.11 to 2.26 Å and 1 N at 2.41 Å, and lies on a site of Ti, which in the perfect crystal has 6 neighbours at a mean 1.94 Å. The host's other largest moves are Ti by 0.49 Å, O by 0.46 Å, Ti by 0.38 Å and O by 0.32 Å. The largest moments, in μB, are 0.58 on N and 0.30 on O.", "nearest_atoms_Å": ["N 0.00 1.15 0.36", "Y 0.00 -1.15 -0.38", "O 0.01 2.11 1.28", "Ti -0.01 2.78 -0.75", "O 2.02 -1.16 -1.01", "O -2.01 -1.15 -1.01", "Ti 0.01 0.39 2.34", "O -0.02 -3.23 0.08", "O -0.01 -1.31 1.82", "O 0.00 -1.23 -2.63"]}, "Bader_charges_and_volumes_in_HSE06": "N -0.52 e and 12.8 Å³; Y +2.26 e and 12.3 Å³; the perfect host's O -1.23 e and 13.6 Å³; the perfect host's Ti +2.45 e and 6.8 Å³", "elastic_dipole_eV": {"HSE06": [24.7, 28.4, 27.4, -1.9, 0.0, 0.0], "DD-r²SCAN": [24.9, 27.9, 27.6, -1.8, 0.0, 0.0], "r²SCAN": [23.7, 26.1, 25.8, -1.8, 0.0, 0.0]}, "relaxation_volume_Å3": {"HSE06": 21.6, "DD-r²SCAN": 21.3, "r²SCAN": 21.6}, "relaxation_volume_with_the_Fermi_level_at_the_conduction_band_Å3": {"HSE06": 21.4, "DD-r²SCAN": 21.1, "r²SCAN": 21.0}, "slopes_of_the_formation_energy": {"meV_per_%_of_biaxial_strain": {"(0 0 1)": {"HSE06": -149, "DD-r²SCAN": -142, "r²SCAN": -122}}, "meV_per_%_of_strain_under_uniaxial_stress": {"[1 0 0]": {"HSE06": -37, "DD-r²SCAN": -39, "r²SCAN": -36}, "[0 1 0]": {"HSE06": -82, "DD-r²SCAN": -74, "r²SCAN": -63}}}}, {"charge": -2, "net_spin_μB": 0, "structure_in_HSE06": {"point_group_within_0.1_Å": "mm2", "in_words": "One Y has 5 O at 2.12 to 2.25 Å, 1 N at 2.26 Å and 2 Ti at 3.06 to 3.07 Å, and lies on a site of Ti, which in the perfect crystal has 6 neighbours at a mean 1.94 Å. One N has 2 Ti at 1.82 Å and 1 Y at 2.26 Å, and lies 0.28 Å from a site of O, which in the perfect crystal has 3 neighbours at a mean 1.94 Å.", "nearest_atoms_Å": ["Y 0.00 0.00 1.14", "N 0.00 0.00 -1.13", "Ti 0.00 -1.80 -1.34", "Ti 0.01 1.80 -1.34", "O 2.04 0.00 1.71", "O 0.01 -2.05 0.58", "O -2.04 0.00 1.72", "O 0.01 2.05 0.57", "O 0.00 0.00 3.38"]}, "Bader_charges_and_volumes_in_HSE06": "Y +2.21 e and 11.7 Å³; N -1.43 e and 15.6 Å³", "elastic_dipole_eV": {"HSE06": [26.6, 29.5, 20.7, 0.0, 0.0, 0.0], "DD-r²SCAN": [26.9, 29.9, 21.0, 0.0, 0.0, 0.0], "r²SCAN": [25.3, 28.3, 19.2, 0.0, 0.0, 0.0]}, "relaxation_volume_Å3": {"HSE06": 18.8, "DD-r²SCAN": 18.7, "r²SCAN": 18.4}, "relaxation_volume_with_the_Fermi_level_at_the_conduction_band_Å3": {"HSE06": 19.2, "DD-r²SCAN": 19.1, "r²SCAN": 19.5}, "slopes_of_the_formation_energy": {"meV_per_%_of_biaxial_strain": {"(0 0 1)": {"HSE06": -272, "DD-r²SCAN": -273, "r²SCAN": -257}}, "meV_per_%_of_strain_under_uniaxial_stress": {"[1 0 0]": {"HSE06": -90, "DD-r²SCAN": -92, "r²SCAN": -86}, "[0 1 0]": {"HSE06": -125, "DD-r²SCAN": -127, "r²SCAN": -122}}}}], "levels": [{"transition": "(+1/-2)", "notes": ["These charges' lowest forms are different centres, on unlike sites, along unlike axes or with their parts exchanged. So this level and its shifts hold only if the defect can move from one to the other."], "above_the_valence_band_eV": {"HSE06": 2.46, "DD-r²SCAN": 2.55, "r²SCAN": 1.64}, "growth_of_its_distance_from_the_valence_band_meV_per_GPa": {"HSE06": -6, "DD-r²SCAN": -6, "r²SCAN": -7}, "growth_of_its_distance_from_the_conduction_band_meV_per_GPa": {"HSE06": 4, "DD-r²SCAN": 4, "r²SCAN": 3}}], "agreement_of_the_methods": "Each of the defect's volumes and slopes has 3 methods. Of the 12 that aren't close to zero, they agree on every sign, and their range is a median 6% of the largest size. They agree on the order of the charges' volumes.", "series_in_HSE06": {"hydrostatic_pressure": {"volume_change_%": [-1.5, 0.0, 1.5], "pressure_GPa": [3.09, 0.0, -2.93], "band_gap_eV": [3.703, 3.708, 3.711], "charge_+1": {"change_in_formation_energy_meV": [402, 0, -406], "the_same_at_the_conduction_band_meV": [397, 0, -403], "mean_distance_from_N_to_its_1_nearest_O_Å": [1.33, 1.331, 1.331], "mean_distance_from_Y_to_its_5_nearest_O_Å": [2.156, 2.164, 2.173]}, "charge_-2": {"change_in_formation_energy_meV": [358, 0, -358], "mean_distance_from_Y_to_its_5_nearest_O_Å": [2.136, 2.147, 2.159], "mean_distance_from_N_to_its_2_nearest_Ti_Å": [1.815, 1.817, 1.819]}, "(+1/-2)_between_different_centres_above_the_valence_band_eV": [2.441, 2.455, 2.471]}, "biaxial_strain_on_(0 0 1)": {"strain_%": [-2.0, -1.0, 0.0, 1.0, 2.0], "stress_GPa": [-6.25, -3.12, 0.0, 3.17, 6.36], "volume_change_per_unit_strain": 0.6, "band_gap_eV": [3.934, 3.819, 3.708, 3.61, 3.522], "rise_of_the_valence_top_beyond_its_mean_slope_meV": [-16, -7, 0, -5, -17], "charge_+1": {"change_in_formation_energy_meV": [267, 140, 0, -154, -323], "the_same_at_the_conduction_band_meV": [493, 251, 0, -252, -509], "mean_distance_from_N_to_its_1_nearest_O_Å": [1.326, 1.329, 1.331, 1.334, 1.336], "mean_distance_from_Y_to_its_5_nearest_O_Å": [2.161, 2.162, 2.164, 2.167, 2.17]}, "charge_-2": {"change_in_formation_energy_meV": [568, 282, 0, -259, -512], "mean_distance_from_Y_to_its_5_nearest_O_Å": [2.135, 2.14, 2.147, 2.155, 2.164], "mean_distance_from_N_to_its_2_nearest_Ti_Å": [1.808, 1.813, 1.817, 1.821, 1.824]}, "(+1/-2)_between_different_centres_above_the_valence_band_eV": [2.555, 2.503, 2.455, 2.42, 2.392]}, "uniaxial_stress_along_[1 0 0]_unless_another_is_named": {"strain_%": [-1.0, 0.0, 1.0], "stress_GPa": [-2.52, 0.0, 2.47], "volume_change_per_unit_strain": 0.24, "band_gap_eV": [3.755, 3.708, 3.671], "rise_of_the_valence_top_beyond_its_mean_slope_meV": [-5, 0, -3], "charge_+1": {"direction": ["[1 0 0]", null, "[0 1 0]"], "change_in_formation_energy_meV": [38, 0, -85], "the_same_at_the_conduction_band_meV": [85, 0, -122], "mean_distance_from_N_to_its_1_nearest_O_Å": [1.331, 1.331, 1.333], "mean_distance_from_Y_to_its_5_nearest_O_Å": [2.161, 2.164, 2.163]}, "charge_-2": {"direction": ["[1 0 0]", null, "[0 1 0]"], "change_in_formation_energy_meV": [103, 0, -114], "mean_distance_from_Y_to_its_5_nearest_O_Å": [2.145, 2.147, 2.151], "mean_distance_from_N_to_its_2_nearest_Ti_Å": [1.818, 1.817, 1.821]}, "(+1/-2)_between_different_centres_above_the_valence_band_eV": [2.477, 2.455, 2.446]}}, "run_times": ["HSE06 relaxation and search for lower states of the perfect supercell, in the DFT code (162 atoms): 39 s on one H200.", "HSE06 relaxation and search for lower states, in the DFT code, 2 runs (162 atoms): 38 to 40 s each on one H100.", "HSE06 relaxations and searches for lower states under strain of the perfect supercell, in the DFT code, 3 runs (162 atoms): 61 to 113 s each on one H200.", "HSE06 relaxations and searches for lower states under strain of the perfect supercell, in the DFT code (162 atoms): 71 s on one H100.", "HSE06 relaxations and searches for lower states under strain, in the DFT code, 2 runs (162 atoms): 222 to 268 s each on one H100.", "DD-r²SCAN relaxation and search for lower states of the perfect supercell, in the DFT code (162 atoms): 51 s on one H200.", "DD-r²SCAN relaxation and search for lower states, in the DFT code, 2 runs (162 atoms): 49 to 51 s each on one H100.", "r²SCAN relaxation and search for lower states of the perfect supercell, in the DFT code (162 atoms): 199 s on 8 vCPUs (AMD EPYC).", "r²SCAN relaxation and search for lower states, in the DFT code, 2 runs (162 atoms): 297 to 395 s each on 8 vCPUs (AMD EPYC)."]}